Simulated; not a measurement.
{"formula": "Y2Te", "space_group": "Pnma", "property": "Bader charges", "method": {"name": "r²SCAN+rVV10, with Bader's analysis of the density", "program": "our DFT code", "known_error": "In our tests on over 100 crystals, our DFT code's and VASP's mean charges of an element differed by 0.01 e in the median, and by about 0.3 e at most, in perchlorates, where our DFT code's match a calculation with all the electrons."}, "notes": ["Sites are numbered by element in the order of the structure's list, and are given only where an element's atoms differ by 0.05 e or more.", "A Bader charge is not an oxidation state: in a salt it's usually smaller, and in an alloy it also counts how the atoms share the space.", "Our own script averages the atoms' charges, and gives any maximum of the density on a bond between two like atoms of a non-metal or metalloid to those atoms.", "Electrons between the atoms, as in an electride, count as an atom's unless the density has a maximum there.", "The values leave out spin–orbit coupling."], "caution": "The crystal's structure or ground state is in some doubt; see the notes after the results.", "structure": {"cell": {"a": 21.878, "b": 4.096, "c": 11.56}, "sites": [["Y", "4c", 0.0159, 0.25, 0.1124], ["Y", "4c", 0.1094, 0.25, 0.8488], ["Y", "4c", 0.1581, 0.25, 0.5402], ["Y", "4c", 0.2673, 0.25, 0.2637], ["Y", "4c", 0.3528, 0.25, 0.5841], ["Y", "4c", 0.4661, 0.25, 0.8868], ["Te", "4c", 0.1265, 0.25, 0.2848], ["Te", "4c", 0.2398, 0.25, 0.9777], ["Te", "4c", 0.4296, 0.25, 0.1531]], "relaxed_in": "r²SCAN+rVV10", "starting_structure": "a guess, made by putting other elements into another crystal's structure, and relaxing or resizing it with learned potentials"}, "values": {"mean_charges_e": {"Y": 0.89, "Te": -1.78}, "charges_of_unlike_sites_e": {"Y1": 0.33, "Y2": 0.65, "Y3": 1.02, "Y4": 0.98, "Y5": 1.09, "Y6": 1.29, "Te1": -1.7, "Te2": -1.71, "Te3": -1.94}, "mean_basin_volumes_Å3": {"Y": 23.6, "Te": 39.2}}, "ground_state": {"method": "r²SCAN+rVV10", "program": "our DFT code", "energy_above_hull_meV_per_atom": 1, "magnetic_order": "ferromagnetic", "kind_of_order_is_decided_in_this_method": false}, "notes_on_the_results": {"notes": ["The remaining notes are on the crystal's structure and ground state.", "The magnetic order is undecided, since the lowest states are too close to rank with confidence. DFT often gives a metal weak moments that the real one lacks, so this one's may not be real."]}, "run_times": {"this_property": ["Our DFT code, r²SCAN+rVV10 single point with Bader charges (36 atoms, 96 k-points, spin-polarised): 6.8 min on 16 vCPUs (Intel Xeon)."]}}